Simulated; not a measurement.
{"material": "I4/mmm Sr₂ZnN₂(001) on P4/nmm WO₃(001)", "family": "junctions of semiconductors and insulators", "design": {"substrate": "WO3", "film": "Sr2ZnN2", "fit": 1}, "method": "One abrupt interface between two stoichiometric slabs in vacuum, at 0 K, with the film strained to the substrate. Indices are on the axes of each space group's standard setting. Each crystal was relaxed beforehand in r²SCAN+rVV10 in VASP. The learned potential PET-MAD ranked its faces and endings, and with D3 chose the arrangement, and but for magnetic metals and some other magnets set the film's thinning and inner displacements and each slab's far face, which DFT holds as they are. r²SCAN+rVV10 in our DFT code (PAW, 480 eV, dipole correction) relaxed up to 6 Å on each side of the interface, and the same atoms of each slab alone, for up to three pairs of endings. The values are those of the pair with the highest work of separation less the cost of its two cuts, which is the potential's less what the bare slabs gain in DFT. Band edges are those of the unstrained bulk crystals in HSE06, plus any spin–orbit shift from r²SCAN in VASP, lined up by the atoms' potentials in each slab's middle, and followed to the interface along any field there.", "check_against_measurements": {"summary": "The valence offsets were compared with published measurements on 103 pairs, whatever face was measured, and the conduction offsets on 40, many of them derived from measured gaps. They were 0.91 and 0.93 eV off (root mean square). Half of the valence offsets were within 0.38 eV, but 19 missed by over 1 eV, and the worst by 3.9 eV. Sorted afterwards, those with a face that is said to be made neutral by a partly filled plane, or with a warning of a field, did no better than predicting no change, and those with a gap of over 6 eV were about 1.2 eV off. The work and the dipole are unchecked. About a fifth of the library was added after this comparison: most of its magnets, ordered alloys and semimetals, every crystal of over 24 atoms, and those with Pr, Nd or a noble gas.", "properties": {"valence offset": {"bar": "missed, with a mean error in a change of 0.92 eV, against a bar of 0.35 and 1.76 for predicting no change", "least_change_taken_as_resolved": "0.95 eV"}, "conduction offset": {"bar": "missed, with a mean error in a change of 0.70 eV, against a bar of 0.35 and 1.42 for predicting no change", "least_change_taken_as_resolved": "0.95 eV"}}}, "known_limit": "Our DFT code often warns that a k-mesh, which is shifted off Γ, lacks the crystal's symmetry. For 107 bulk crystals with that warning, the HSE06 gaps were within 0.1 eV of VASP's. Its effect on the slabs is untested.", "warnings": ["Nothing tests how far the two crystals would react in time, or whether this interface could be grown. Other faces, endings or oxygen contents can give very different values."], "caution": "Some of these results are doubtful; see the notes after them.", "substrate": {"formula": "WO3", "space_group": "P4/nmm", "lattice_lengths_A": [5.302, 5.302, 3.92], "face": "(001)", "cells_in_the_ending": 1, "outer_planes_before_relaxing": "O, WO₄ at 2.0 Å, W at 2.3 Å (the cut goes through a plane of O₂, and leaves it partly filled, with O)", "on_the_relaxed_bare_face": "each element's outermost atom lies at a depth of 0.0 Å for O and 1.7 Å for W", "hse06_gap_eV": 1.66, "r2scan_rvv10_gap_without_spin_orbit_coupling_eV": 0.94, "spin_orbit_coupling_included": true, "bare_ionisation_energy_eV": 8.55, "bare_electron_affinity_eV": 6.88}, "film": {"formula": "Sr2ZnN2", "space_group": "I4/mmm", "lattice_lengths_A": [3.841, 3.841, 12.784], "face": "(001)", "cells_in_the_ending": 1, "outer_planes_before_relaxing": "SrN, Zn at 2.0 Å", "on_the_relaxed_bare_face": "each element's outermost atom lies at a depth of 0.0 Å for Sr, 0.3 Å for N and 2.1 Å for Zn", "note": "The lattice lengths are the unstrained crystal's, and the bare levels the strained film's.", "hse06_gap_eV": 1.62, "r2scan_rvv10_gap_without_spin_orbit_coupling_eV": 1.08, "spin_orbit_coupling_included": true, "bare_ionisation_energy_eV": 1.89, "bare_electron_affinity_eV": 0.27}, "fit": "2 cells of Sr₂ZnN₂(001) on 1 of WO₃(001), with [110] along [100], in 28.1 Å² and 88 atoms; the film is strained by −2.4% and −2.4% in the plane and +1.3% along its normal", "values": {"valence_offset_eV": 1.97, "conduction_offset_eV": 1.93, "work_of_separation_J_per_m2": 1.11, "shortest_distance_across_A": 2.54, "interface_dipole_eV": -4.68, "alignment": "a broken gap (type III), with the lower conduction edge in WO₃ and the higher valence edge in Sr₂ZnN₂"}, "standard_errors": {"valence_offset_eV": 0.2, "conduction_offset_eV": 0.2, "interface_dipole_eV": 0.2}, "definitions": {"valence_offset_eV": "The film's valence edge less the substrate's.", "conduction_offset_eV": "The film's conduction edge less the substrate's.", "work_of_separation_J_per_m2": "The energy to part the interface into two relaxed slabs, with the film still strained.", "shortest_distance_across_A": "The shortest distance between an atom of the substrate and one of the film.", "interface_dipole_eV": "How far joining raises the film's levels against the substrate's, from where a common vacuum level puts them.", "standard_errors": "Rough allowances for tied endings, a field in a slab, charge in r²SCAN's bands or a semimetal's gap on the k-mesh. They aren't statistical, and leave out the method's own error."}, "search": ["the learned potential PET-MAD, with D3's dispersion, relaxed 32 placings, and has a work of separation of 1.03 J/m² for this one", "WO₃ ends, before relaxing and in one cell of its face, in O, WO₄ at 2.0 Å, W at 2.3 Å (the cut goes through a plane of O₂, and leaves it partly filled, with O)", "Sr₂ZnN₂ ends, before relaxing and in one cell of its face, in SrN, Zn at 2.0 Å"], "other_endings": [], "bonding": "shortest distance across 2.54 Å (Sr–O, the film's atom first); contacts within 1.17 times their covalent radii and 0.7 Å of both atoms' shortest: Sr–O 7.1 per nm² at 2.54 Å", "structure": {"cell_A": [[5.302, 0.0, 0.0], [0.0, 5.302, 0.0], [0.0, 0.0, 64.0]], "symbols": "O W O O O O W O O W O O O O W O O W O O O O W O O W O O O O W O O W O O O O W O O W O O O O W O Sr N Zn N Sr Sr N Zn N Sr Sr N Zn N Sr Sr N Zn N Sr Sr N Zn N Sr Sr N Zn N Sr Sr N Zn N Sr Sr N Zn N Sr", "substrate_atoms": 48, "positions_from_the_learned_potential_A": [[5.3, 2.65, 7.3], [0.01, 2.65, 8.99], [3.95, 1.3, 9.26], [1.35, 1.3, 9.26], [1.35, 4.01, 9.25], [3.94, 4.0, 9.25], [2.66, 0.0, 9.68], [5.3, 2.66, 11.31], [2.65, 5.3, 11.4], [0.0, 2.65, 13.06], [3.98, 1.33, 13.32], [1.33, 1.33, 13.32], [1.33, 3.98, 13.32], [3.98, 3.98, 13.32], [2.65, 0.0, 13.58], [0.0, 2.65, 15.23], [2.65, 0.0, 15.33], [0.0, 2.65, 16.98], [3.98, 1.33, 17.24], [1.33, 1.33, 17.24], [1.33, 3.98, 17.24], [3.98, 3.98, 17.24], [2.65, 0.0, 17.5], [0.0, 2.65, 19.15], [2.65, 0.0, 19.25], [0.0, 2.65, 20.9], [3.98, 1.33, 21.16], [1.33, 1.33, 21.16], [1.33, 3.98, 21.16], [3.98, 3.98, 21.16], [2.65, 0.0, 21.42], [0.0, 2.65, 23.07], [2.65, 0.0, 23.17], [0.0, 2.65, 24.83], [3.98, 1.33, 25.08], [1.33, 1.33, 25.08], [1.33, 3.98, 25.08], [3.98, 3.98, 25.08], [2.65, 0.0, 25.32], [5.29, 2.65, 26.97], [2.65, 0.0, 27.12], [0.0, 2.65, 28.68], [4.01, 1.35, 29.11], [1.3, 1.36, 29.14], [1.3, 3.96, 29.09], [4.0, 3.95, 29.14], [2.65, 0.0, 29.26], [2.64, 5.3, 31.02], [1.32, 3.97, 56.7], [1.32, 1.32, 56.37], [1.32, 1.32, 54.55], [1.31, 1.31, 52.72], [1.31, 3.97, 52.53], [1.32, 1.32, 50.15], [1.32, 3.97, 49.93], [1.32, 3.97, 48.11], [1.32, 3.97, 46.28], [1.32, 1.32, 46.06], [1.32, 3.97, 43.68], [1.32, 1.32, 43.46], [1.32, 1.32, 41.63], [1.32, 1.32, 39.81], [1.32, 3.97, 39.59], [1.32, 1.31, 37.18], [1.31, 3.96, 37.06], [1.29, 3.94, 35.23], [1.28, 3.93, 33.45], [1.37, 1.26, 32.89], [3.97, 1.32, 56.7], [3.97, 3.97, 56.37], [3.97, 3.97, 54.55], [3.96, 3.97, 52.72], [3.96, 1.32, 52.53], [3.97, 3.97, 50.15], [3.97, 1.32, 49.93], [3.97, 1.32, 48.11], [3.97, 1.32, 46.28], [3.97, 3.97, 46.06], [3.97, 1.32, 43.68], [3.97, 3.97, 43.46], [3.97, 3.97, 41.63], [3.97, 3.97, 39.81], [3.97, 1.32, 39.59], [3.96, 3.97, 37.18], [3.97, 1.32, 37.06], [3.99, 1.34, 35.24], [4.0, 1.35, 33.45], [3.91, 4.02, 32.88]], "relaxed_positions_A": [[5.3, 2.65, 7.3], [0.01, 2.65, 8.99], [3.95, 1.3, 9.26], [1.35, 1.3, 9.26], [1.35, 4.01, 9.25], [3.94, 4.0, 9.25], [2.66, 0.0, 9.68], [5.3, 2.66, 11.31], [2.65, 5.3, 11.4], [0.0, 2.65, 13.06], [3.98, 1.33, 13.32], [1.33, 1.33, 13.32], [1.33, 3.98, 13.32], [3.98, 3.98, 13.32], [2.65, 0.0, 13.58], [0.0, 2.65, 15.23], [2.65, 0.0, 15.33], [0.0, 2.65, 16.98], [3.98, 1.33, 17.24], [1.33, 1.33, 17.24], [1.33, 3.98, 17.24], [3.98, 3.98, 17.24], [2.65, 0.0, 17.5], [0.0, 2.65, 19.15], [2.65, 0.0, 19.25], [0.0, 2.65, 20.9], [3.98, 1.33, 21.16], [1.33, 1.33, 21.16], [1.33, 3.98, 21.16], [3.98, 3.98, 21.16], [2.65, 0.0, 21.42], [0.0, 2.65, 23.07], [2.65, 0.0, 23.17], [0.0, 2.65, 24.83], [3.98, 1.33, 25.08], [1.33, 1.33, 25.08], [1.33, 3.98, 25.08], [3.98, 3.98, 25.08], [2.65, 0.0, 25.36], [5.3, 2.65, 26.99], [2.65, 0.0, 27.13], [-0.0, 2.65, 28.7], [3.99, 1.34, 29.11], [1.29, 1.37, 29.24], [1.31, 3.96, 29.1], [4.02, 3.93, 29.24], [2.65, -0.0, 29.33], [2.65, 5.3, 31.08], [1.32, 3.97, 56.71], [1.32, 1.32, 56.38], [1.32, 1.32, 54.56], [1.31, 1.31, 52.73], [1.31, 3.97, 52.54], [1.32, 1.32, 50.16], [1.32, 3.97, 49.94], [1.32, 3.97, 48.11], [1.32, 3.97, 46.29], [1.32, 1.32, 46.07], [1.32, 3.97, 43.69], [1.32, 1.32, 43.47], [1.32, 1.32, 41.64], [1.32, 1.32, 39.81], [1.32, 3.97, 39.59], [1.32, 1.31, 37.2], [1.31, 3.96, 37.05], [1.29, 3.94, 35.22], [1.28, 3.93, 33.43], [1.36, 1.27, 32.86], [3.97, 1.32, 56.71], [3.97, 3.97, 56.38], [3.97, 3.97, 54.56], [3.96, 3.97, 52.73], [3.96, 1.32, 52.54], [3.97, 3.97, 50.16], [3.97, 1.32, 49.94], [3.97, 1.32, 48.11], [3.97, 1.32, 46.29], [3.97, 3.97, 46.07], [3.97, 1.32, 43.69], [3.97, 3.97, 43.47], [3.97, 3.97, 41.64], [3.97, 3.97, 39.81], [3.97, 1.32, 39.59], [3.96, 3.97, 37.2], [3.97, 1.32, 37.05], [4.0, 1.35, 35.22], [4.01, 1.36, 33.43], [3.92, 4.02, 32.87]], "largest_force_eV_per_A": 0.045}, "notes_on_the_results": {"warnings": ["The slab of WO₃ carries a field, by which its levels are put 0.18 eV lower at the interface than in its middle. The values are less sure for that.", "WO₃'s bare levels, and so the dipole, are those of its partly filled plane, and may be far from a real surface's. So may the line-up, where the crystals hardly bond.", "Alone, the slab of Sr₂ZnN₂ has states deep in its gap, as a face that isn't fully reconstructed does. Its bare levels, the dipole and the work may therefore be far from a real surface's, and so may the line-up where the crystals hardly bond.", "In r²SCAN's narrower gaps the two crystals' bands overlap, so charge that passes between them may make the offsets too small."]}, "run_times": ["structure search with the learned potential PET-MAD and D3 (88 atoms): 226 s on 16 vCPUs (AMD EPYC).", "r²SCAN+rVV10 potentials and edges of a bulk crystal in our DFT code, 2 runs (5 to 8 atoms): 4 to 8 s each on 16 vCPUs (AMD EPYC, Intel Xeon).", "HSE06 band edges of a bulk crystal in our DFT code, 2 runs (5 to 8 atoms): 5 to 6 s each on 16 vCPUs (AMD EPYC).", "r²SCAN+rVV10 relaxation of a slab in our DFT code, 2 runs (48 to 88 atoms): 89 to 583 s each on 16 vCPUs (AMD EPYC).", "r²SCAN+rVV10 single point of a slab in our DFT code, 2 runs (48 to 88 atoms): 20 to 85 s each on 16 vCPUs (AMD EPYC).", "r²SCAN+rVV10 relaxation of a slab in our DFT code (40 atoms): 135 s on 16 vCPUs (AMD EPYC).", "r²SCAN+rVV10 single point of a slab in our DFT code (40 atoms): 84 s on 16 vCPUs (Intel Xeon)."]}